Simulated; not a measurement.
{"material": "Pm-3m VRh₃(110) on Fd-3m Lu₂Sn₂O₇(110)", "family": "metals on semiconductors and insulators", "design": {"substrate": "Lu2Sn2O7", "film": "VRh3", "fit": 1}, "method": "One abrupt interface between two stoichiometric slabs in vacuum, at 0 K, with the film strained to the substrate. Indices are on the axes of each space group's standard setting. Each crystal was relaxed beforehand in r²SCAN+rVV10 in VASP. The learned potential PET-MAD ranked its faces and endings, and with D3 chose the arrangement, and but for magnetic metals and some other magnets set the film's thinning and inner displacements and each slab's far face, which DFT holds as they are. r²SCAN+rVV10 in our DFT code (PAW, 480 eV, dipole correction) relaxed up to 6 Å on each side of the interface, and the same atoms of each slab alone, for up to three pairs of endings. The values are those of the pair with the highest work of separation less the cost of its two cuts, which is the potential's less what the bare slabs gain in DFT. Band edges are those of the unstrained bulk crystals in HSE06, plus any spin–orbit shift from r²SCAN in VASP, lined up by the atoms' potentials in each slab's middle, and followed to the interface along any field there.", "check_against_measurements": {"summary": "The barriers were compared with published measurements on 249 pairs, whatever face was measured and with a pair's two barriers related by its measured gap, and were 0.45 eV off for electrons and 0.53 for holes (root mean square), with the largest misses on wide gaps. Their differences between two substrates under one metal beat predicting none, though for electrons only narrowly without the gaps of over 5 eV, but those between two metals on one substrate didn't: they were 0.44 eV off against 0.38, though 70% of those measured at 0.2 eV or more had the right sign. The works were compared with those of 62 pairs, mostly from liquid drops on ceramics or glass and then raised by 28% (the median by which the solid metals' calculated surface energies exceed their liquids' measured surface tensions), and were 0.76 J/m² too high on average, most of all on nitrides, SiC and diamond, and their differences were worse than predicting none (1.04 against 0.54 J/m²). The dipole is unchecked. Where two metals' barriers were calculated to differ by 0.65 eV or more, the measured difference was typically a third of that, so a ranking of metals is the calculation's, and may not hold in real contacts. The 25 electron barriers that were calculated at 0.6 eV or less, with 1.5 eV or more for holes, were 0.5 eV too low on average. About a fifth of the library was added after this comparison: most of its magnets, ordered alloys and semimetals, every crystal of over 24 atoms, and those with Pr, Nd or a noble gas. Eleven electron barriers with those metals, seven of them Cr's, were then 0.77 eV off, or 0.43 without Cr on BN, which was 2.2 eV too low. Three more were stopped unfinished.", "properties": {"electron barrier": {"bar": "missed, with an error in a change of substrate of 0.63 eV, against a bar of 0.40 and 1.31 for predicting no change", "least_change_taken_as_resolved": "0.65 eV"}, "hole barrier": {"bar": "missed, with an error in a change of substrate of 0.80 eV, against a bar of 0.40 and 1.71 for predicting no change", "least_change_taken_as_resolved": "0.8 eV"}}, "failed": {"a barrier's change between two metals on one substrate": "an error of 0.44 eV, against a bar of 0.40 and 0.38 for predicting no change", "work of separation": "an error in a change of 1.04 J/m², against a bar of 0.45 and 0.54 for predicting no change"}}, "known_limit": "Against measurements of liquid metals on crystals with a gap, this method's works of separation did worse than predicting no change. They are those of ideal, clean faces, and can be many times the measured ones, above all on diamond, SiC and nitrides. Where our DFT code holds a lanthanide's 4f shell in the core, it uses pslibrary's PAW files with an added f projector. That projector was set by agreement with VASP, so a repeat in VASP isn't wholly independent.", "warnings": ["The 4f electrons of Lu are held in the core, as for a trivalent atom, by pslibrary's PAW files with an added f projector that was set by agreement with VASP.", "Nothing tests how far the two crystals would react in time, or whether this interface could be grown. Other faces, endings or oxygen contents can give very different values."], "caution": "Some of these results are doubtful; see the notes after them.", "substrate": {"formula": "Lu2Sn2O7", "space_group": "Fd-3m", "lattice_lengths_A": [10.24, 10.24, 10.24], "face": "(110)", "cells_in_the_ending": 1, "outer_planes_before_relaxing": "LuSnO₂, O₂ at 0.5 Å, Lu₂Sn₂O₆ at 2.0 Å (the cut goes through a plane of Lu₂Sn₂O₄, and leaves it partly filled, with LuSnO₂)", "on_the_relaxed_bare_face": "each element's outermost atom lies at a depth of 0.0 Å for O, 0.1 Å for Sn and 0.3 Å for Lu", "hse06_gap_eV": 4.45, "r2scan_rvv10_gap_without_spin_orbit_coupling_eV": 3.46, "spin_orbit_coupling_included": true, "bare_ionisation_energy_eV": 7.24, "bare_electron_affinity_eV": 2.79}, "film": {"formula": "VRh3", "space_group": "Pm-3m", "lattice_lengths_A": [3.769, 3.769, 3.769], "face": "(110)", "cells_in_the_ending": 1, "outer_planes_before_relaxing": "VRh, Rh₂ at 1.3 Å, VRh at 2.7 Å", "on_the_relaxed_bare_face": "each element's outermost atom lies at a depth of 0.0 Å for Rh and 0.3 Å for V", "note": "The lattice lengths are the unstrained crystal's, and the bare levels the strained film's.", "bare_work_function_eV": 4.36}, "fit": "4 cells of VRh₃(110) on 1 of Lu₂Sn₂O₇(110), with [001] along [1-10], in 74.1 Å² and 190 atoms; the film is strained by −4.0% and −4.0% in the plane and +3.1% along its normal", "values": {"electron_barrier_eV": 1.57, "hole_barrier_eV": 2.88, "work_of_separation_J_per_m2": 2.26, "shortest_distance_across_A": 1.72, "interface_dipole_eV": 0.01}, "standard_errors": {}, "definitions": {"electron_barrier_eV": "The substrate's conduction edge less the Fermi level.", "hole_barrier_eV": "The Fermi level less the substrate's valence edge.", "work_of_separation_J_per_m2": "The energy to part the interface into two relaxed slabs, with the film still strained.", "shortest_distance_across_A": "The shortest distance between an atom of the substrate and one of the film.", "interface_dipole_eV": "How far joining raises the film's levels against the substrate's, from where a common vacuum level puts them."}, "search": ["the learned potential PET-MAD, with D3's dispersion, relaxed 32 placings of 3 pairs of endings, and has a work of separation of 2.40 J/m² for this one", "Lu₂Sn₂O₇ ends, before relaxing and in one cell of its face, in LuSnO₂, O₂ at 0.5 Å, Lu₂Sn₂O₆ at 2.0 Å (the cut goes through a plane of Lu₂Sn₂O₄, and leaves it partly filled, with LuSnO₂)", "VRh₃ ends, before relaxing and in one cell of its face, in VRh, Rh₂ at 1.3 Å, VRh at 2.7 Å"], "other_endings": ["in the same DFT with VRh₃ ending in Rh, VRh at 1.3 Å, Rh₂ at 2.7 Å (the cut goes through a plane of Rh₂, and leaves it partly filled, with Rh), which ranks 0.64 J/m² behind: electron barrier 1.16 eV, hole barrier 3.29 eV, dipole +0.19 eV and work of separation 1.79 J/m², with a bare work function of 4.14 eV for VRh₃ and Rh–O nearest across (its joined cell's furthest atom, of O, moved 0.83 Å)", "in the same DFT with VRh₃ ending in Rh₂, VRh at 1.3 Å, Rh₂ at 2.7 Å, which ranks 0.71 J/m² behind: electron barrier 1.30 eV, hole barrier 3.15 eV, dipole +0.32 eV and work of separation 1.58 J/m², with a bare work function of 4.41 eV for VRh₃ and Rh–O nearest across (its joined cell's furthest atom, of O, moved 0.74 Å)"], "bonding": "shortest distance across 1.72 Å (V–O, the film's atom first); contacts within 1.17 times their covalent radii and 0.7 Å of both atoms' shortest: V–O 5.4 per nm² at 1.72–1.91 Å, Rh–O 2.7 per nm² at 2.13–2.16 Å, Rh–Sn 5.4 per nm² at 2.55–2.93 Å, Rh–Lu 1.3 per nm² at 3.30 Å", "structure": {"cell_A": [[7.241, 0.0, 0.0], [0.0, 10.24, 0.0], [0.0, 0.0, 46.08]], "symbols": "O O Lu Sn O O Lu Lu Sn Sn O O O O O O O O O O Lu Lu Sn Sn O O O O Lu Lu Sn Sn O O O O O O O O O O Lu Lu Sn Sn O O O O Lu Lu Sn Sn O O O O O O O O O O Lu Lu Sn Sn O O O O Lu Lu Sn Sn O O O O O O O O O O Lu Lu Sn Sn O O O O Lu Lu Sn Sn O O O O O O O O Lu Sn O O Rh Rh V Rh Rh Rh V Rh Rh Rh V Rh Rh Rh V Rh Rh Rh V Rh Rh Rh V Rh Rh Rh V Rh Rh Rh V Rh Rh Rh V Rh Rh Rh V Rh Rh Rh V Rh Rh Rh V Rh Rh Rh V Rh Rh Rh V Rh Rh Rh V Rh Rh Rh V Rh Rh Rh V Rh Rh Rh V Rh Rh Rh V Rh Rh Rh V Rh", "substrate_atoms": 110, "positions_from_the_learned_potential_A": [[5.52, 7.59, 7.01], [1.72, 7.59, 7.01], [3.62, 8.93, 7.32], [7.24, 8.69, 7.2], [1.47, 10.15, 7.34], [5.76, 10.15, 7.34], [1.82, 6.45, 9.01], [5.42, 6.45, 9.01], [1.73, 1.21, 8.87], [5.51, 1.21, 8.87], [3.62, 7.94, 9.1], [7.24, 5.31, 9.07], [7.24, 2.2, 8.8], [3.62, 0.84, 8.35], [7.24, 8.06, 9.08], [3.62, 5.1, 8.86], [1.66, 0.01, 10.5], [2.06, 2.61, 10.32], [5.17, 2.61, 10.32], [5.58, 0.01, 10.5], [7.24, 3.9, 10.63], [3.62, 8.85, 11.01], [0.0, 9.01, 10.82], [3.62, 3.92, 10.55], [5.68, 7.73, 11.13], [5.18, 5.11, 11.06], [2.05, 5.11, 11.06], [1.56, 7.73, 11.13], [5.41, 1.36, 12.57], [1.83, 1.36, 12.57], [5.45, 6.37, 12.62], [1.79, 6.37, 12.62], [7.24, 2.58, 12.55], [3.62, 0.04, 12.65], [3.62, 7.31, 12.65], [7.24, 5.46, 12.63], [3.62, 2.96, 12.5], [0.0, 9.95, 12.59], [5.19, 5.12, 14.17], [5.67, 7.68, 14.17], [1.57, 7.68, 14.17], [2.05, 5.12, 14.17], [3.62, 8.96, 14.41], [0.0, 3.84, 14.41], [3.62, 3.84, 14.41], [0.0, 8.96, 14.41], [2.05, 2.56, 14.65], [1.57, 0.0, 14.65], [5.67, 10.24, 14.65], [5.19, 2.56, 14.65], [1.81, 6.4, 16.22], [5.43, 6.4, 16.22], [1.81, 1.28, 16.22], [5.43, 1.28, 16.22], [3.62, 7.68, 16.22], [0.0, 5.12, 16.22], [0.0, 2.22, 16.22], [3.62, 0.34, 16.22], [0.0, 8.02, 16.22], [3.62, 4.78, 16.22], [1.57, 0.0, 17.79], [2.05, 2.56, 17.79], [5.19, 2.56, 17.79], [5.67, 0.0, 17.79], [0.0, 3.84, 18.03], [3.62, 8.96, 18.03], [0.0, 8.96, 18.03], [3.62, 3.84, 18.03], [5.67, 7.68, 18.27], [5.19, 5.12, 18.27], [2.05, 5.12, 18.27], [1.57, 7.68, 18.27], [5.42, 1.29, 19.83], [1.8, 1.29, 19.87], [5.45, 6.39, 19.83], [1.8, 6.4, 19.82], [7.24, 2.52, 19.82], [3.61, 10.23, 19.87], [3.63, 7.34, 19.87], [0.01, 5.47, 19.82], [3.6, 2.87, 19.87], [0.03, 9.86, 19.92], [5.16, 5.03, 21.3], [5.72, 7.65, 21.41], [1.58, 7.68, 21.42], [2.09, 5.06, 21.3], [3.62, 8.89, 21.59], [0.0, 3.8, 21.66], [3.61, 3.78, 21.73], [0.03, 8.97, 21.78], [2.0, 2.54, 22.01], [1.54, 0.01, 22.25], [5.63, 10.15, 22.05], [5.2, 2.5, 21.92], [1.87, 6.17, 23.28], [5.4, 6.17, 23.28], [1.8, 1.52, 23.81], [5.48, 1.28, 23.51], [3.64, 7.7, 23.44], [0.02, 5.16, 23.22], [7.15, 2.26, 23.69], [3.64, 0.53, 23.64], [7.23, 7.89, 23.58], [3.63, 4.81, 23.46], [1.6, 9.96, 25.15], [5.71, 10.13, 25.12], [3.65, 9.05, 24.97], [0.01, 8.52, 25.43], [5.42, 5.96, 25.51], [1.86, 5.97, 25.51], [0.03, 6.36, 39.07], [0.03, 8.97, 39.07], [5.46, 10.22, 37.88], [5.46, 7.66, 37.73], [0.03, 8.94, 36.4], [0.03, 6.38, 36.4], [5.46, 7.66, 35.09], [5.46, 10.22, 35.04], [0.03, 6.38, 33.7], [0.03, 8.94, 33.7], [5.46, 10.22, 32.33], [5.46, 7.66, 32.33], [0.02, 8.95, 30.97], [0.02, 6.38, 30.98], [5.45, 7.67, 29.61], [5.46, 0.01, 29.59], [0.02, 6.4, 28.28], [0.03, 8.95, 28.19], [5.49, 0.04, 27.04], [5.36, 7.61, 26.87], [0.03, 1.24, 39.07], [0.03, 3.85, 39.07], [5.46, 5.1, 37.88], [5.46, 2.54, 37.73], [0.03, 3.82, 36.4], [0.03, 1.26, 36.4], [5.46, 2.54, 35.09], [5.46, 5.1, 35.04], [0.03, 1.26, 33.7], [0.03, 3.82, 33.7], [5.46, 5.1, 32.33], [5.46, 2.54, 32.33], [0.03, 3.81, 30.96], [0.02, 1.27, 30.96], [5.46, 2.55, 29.63], [5.47, 5.07, 29.59], [0.04, 1.31, 28.15], [0.08, 3.82, 28.13], [5.45, 5.01, 26.96], [5.45, 2.62, 26.75], [3.65, 6.36, 39.07], [3.65, 8.97, 39.07], [1.84, 10.22, 37.88], [1.84, 7.66, 37.73], [3.65, 8.94, 36.4], [3.65, 6.38, 36.4], [1.84, 7.66, 35.09], [1.84, 10.22, 35.04], [3.65, 6.38, 33.7], [3.65, 8.94, 33.7], [1.84, 10.22, 32.33], [1.84, 7.66, 32.33], [3.65, 8.95, 30.96], [3.65, 6.37, 30.99], [1.85, 7.67, 29.62], [1.84, 0.0, 29.6], [3.65, 6.39, 28.36], [3.64, 8.97, 28.17], [1.79, 0.09, 27.02], [1.92, 7.59, 26.88], [3.65, 1.24, 39.07], [3.65, 3.85, 39.07], [1.84, 5.1, 37.88], [1.84, 2.54, 37.73], [3.65, 3.82, 36.4], [3.65, 1.26, 36.4], [1.84, 2.54, 35.09], [1.84, 5.1, 35.04], [3.65, 1.26, 33.7], [3.65, 3.82, 33.7], [1.84, 5.1, 32.33], [1.84, 2.54, 32.33], [3.65, 3.81, 30.96], [3.65, 1.27, 30.95], [1.84, 2.55, 29.7], [1.82, 5.09, 29.62], [3.64, 1.28, 28.08], [3.6, 3.8, 28.17], [1.85, 5.02, 26.95], [1.87, 2.54, 26.55]], "relaxed_positions_A": [[5.52, 7.59, 7.01], [1.72, 7.59, 7.01], [3.62, 8.93, 7.32], [7.24, 8.69, 7.2], [1.47, 10.15, 7.34], [5.76, 10.15, 7.34], [1.82, 6.45, 9.01], [5.42, 6.45, 9.01], [1.73, 1.21, 8.87], [5.51, 1.21, 8.87], [3.62, 7.94, 9.1], [7.24, 5.31, 9.07], [7.24, 2.2, 8.8], [3.62, 0.84, 8.35], [7.24, 8.06, 9.08], [3.62, 5.1, 8.86], [1.66, 0.01, 10.5], [2.06, 2.61, 10.32], [5.17, 2.61, 10.32], [5.58, 0.01, 10.5], [7.24, 3.9, 10.63], [3.62, 8.85, 11.01], [0.0, 9.01, 10.82], [3.62, 3.92, 10.55], [5.68, 7.73, 11.13], [5.18, 5.11, 11.06], [2.05, 5.11, 11.06], [1.56, 7.73, 11.13], [5.41, 1.36, 12.57], [1.83, 1.36, 12.57], [5.45, 6.37, 12.62], [1.79, 6.37, 12.62], [7.24, 2.58, 12.55], [3.62, 0.04, 12.65], [3.62, 7.31, 12.65], [7.24, 5.46, 12.63], [3.62, 2.96, 12.5], [0.0, 9.95, 12.59], [5.19, 5.12, 14.17], [5.67, 7.68, 14.17], [1.57, 7.68, 14.17], [2.05, 5.12, 14.17], [3.62, 8.96, 14.41], [0.0, 3.84, 14.41], [3.62, 3.84, 14.41], [0.0, 8.96, 14.41], [2.05, 2.56, 14.65], [1.57, 0.0, 14.65], [5.67, 10.24, 14.65], [5.19, 2.56, 14.65], [1.81, 6.4, 16.22], [5.43, 6.4, 16.22], [1.81, 1.28, 16.22], [5.43, 1.28, 16.22], [3.62, 7.68, 16.22], [0.0, 5.12, 16.22], [0.0, 2.22, 16.22], [3.62, 0.34, 16.22], [0.0, 8.02, 16.22], [3.62, 4.78, 16.22], [1.57, 0.0, 17.79], [2.05, 2.56, 17.79], [5.19, 2.56, 17.79], [5.67, 0.0, 17.79], [0.0, 3.84, 18.03], [3.62, 8.96, 18.03], [0.0, 8.96, 18.03], [3.62, 3.84, 18.03], [5.67, 7.68, 18.27], [5.19, 5.12, 18.27], [2.05, 5.12, 18.27], [1.57, 7.68, 18.27], [5.41, 1.3, 19.8], [1.8, 1.29, 19.88], [5.45, 6.39, 19.82], [1.8, 6.4, 19.82], [7.23, 2.52, 19.79], [3.6, 10.23, 19.84], [3.63, 7.36, 19.85], [0.01, 5.46, 19.79], [3.6, 2.85, 19.85], [0.04, 9.88, 19.9], [5.17, 5.03, 21.28], [5.73, 7.65, 21.4], [1.59, 7.68, 21.41], [2.08, 5.05, 21.28], [3.62, 8.89, 21.55], [-0.01, 3.8, 21.64], [3.61, 3.78, 21.7], [0.04, 8.97, 21.76], [1.99, 2.55, 21.95], [1.54, 0.02, 22.17], [5.62, 10.14, 21.98], [5.2, 2.5, 21.86], [1.87, 6.17, 23.24], [5.41, 6.18, 23.24], [1.8, 1.54, 23.76], [5.48, 1.27, 23.43], [3.64, 7.71, 23.39], [0.02, 5.21, 23.12], [7.14, 2.26, 23.58], [3.64, 0.52, 23.57], [7.22, 7.9, 23.56], [3.63, 4.86, 23.41], [1.61, 10.01, 25.12], [5.69, 10.18, 25.08], [3.65, 9.08, 24.9], [0.02, 8.5, 25.44], [5.47, 5.91, 25.44], [1.8, 5.92, 25.44], [0.04, 6.35, 39.06], [0.04, 8.95, 39.06], [5.47, 10.21, 37.86], [5.47, 7.65, 37.71], [0.03, 8.93, 36.38], [0.03, 6.37, 36.39], [5.47, 7.65, 35.08], [5.47, 10.21, 35.02], [0.03, 6.37, 33.69], [0.03, 8.93, 33.69], [5.46, 10.21, 32.31], [5.46, 7.65, 32.31], [0.03, 8.94, 30.94], [0.03, 6.35, 30.97], [5.46, 7.64, 29.57], [5.47, 0.02, 29.55], [0.04, 6.4, 28.26], [0.03, 8.92, 28.13], [5.51, 0.04, 26.98], [5.3, 7.58, 26.79], [0.04, 1.23, 39.06], [0.04, 3.83, 39.06], [5.47, 5.09, 37.86], [5.47, 2.53, 37.71], [0.03, 3.81, 36.38], [0.03, 1.25, 36.39], [5.47, 2.53, 35.08], [5.47, 5.09, 35.02], [0.03, 1.25, 33.69], [0.03, 3.81, 33.69], [5.46, 5.09, 32.31], [5.46, 2.53, 32.31], [0.03, 3.79, 30.95], [0.03, 1.24, 30.97], [5.46, 2.52, 29.6], [5.49, 5.04, 29.58], [0.06, 1.28, 27.97], [0.08, 3.8, 28.08], [5.46, 5.03, 26.93], [5.42, 2.65, 26.7], [3.66, 6.35, 39.06], [3.66, 8.95, 39.06], [1.85, 10.21, 37.86], [1.85, 7.65, 37.71], [3.66, 8.93, 36.38], [3.65, 6.37, 36.39], [1.85, 7.65, 35.08], [1.84, 10.21, 35.02], [3.65, 6.37, 33.69], [3.65, 8.93, 33.69], [1.84, 10.21, 32.31], [1.84, 7.65, 32.31], [3.66, 8.94, 30.94], [3.66, 6.35, 30.98], [1.85, 7.65, 29.6], [1.84, 0.01, 29.56], [3.66, 6.35, 28.34], [3.64, 8.92, 28.19], [1.79, 0.02, 26.99], [1.99, 7.55, 26.8], [3.66, 1.23, 39.06], [3.66, 3.83, 39.06], [1.85, 5.09, 37.86], [1.85, 2.53, 37.71], [3.66, 3.81, 36.38], [3.65, 1.25, 36.39], [1.85, 2.53, 35.08], [1.84, 5.09, 35.02], [3.65, 1.25, 33.69], [3.65, 3.81, 33.69], [1.84, 5.09, 32.31], [1.84, 2.53, 32.31], [3.66, 3.8, 30.94], [3.66, 1.24, 30.96], [1.85, 2.53, 29.65], [1.82, 5.07, 29.6], [3.64, 1.21, 27.88], [3.62, 3.74, 28.21], [1.86, 4.99, 26.89], [1.94, 2.62, 26.47]], "largest_force_eV_per_A": 0.064}, "notes_on_the_results": {"warnings": ["Lu₂Sn₂O₇'s bare levels, and so the dipole, are those of its partly filled plane, and may be far from a real surface's. So may the line-up, where the crystals hardly bond.", "The joined cell has rearranged, moving an atom of O in Lu₂Sn₂O₇ by 1.8 Å, and another search could end elsewhere.", "The crystals have begun to react or mix, and the values include that. These atoms have lost at least half of their shortest bonds to their own crystal, and are bonded to the other: 2 O of Lu₂Sn₂O₇ (from Sn to V)."]}, "run_times": ["structure search with the learned potential PET-MAD and D3 (190 atoms): 601 s on 16 vCPUs (Intel Xeon).", "r²SCAN+rVV10 potentials and edges of a bulk crystal in our DFT code (22 atoms): 13 s on 16 vCPUs (Intel Xeon).", "HSE06 band edges of a bulk crystal in our DFT code (22 atoms): 126 s on 60 vCPUs (AMD EPYC).", "r²SCAN+rVV10 relaxation of a slab in our DFT code, 7 runs (110 to 190 atoms): 260 to 5,103 s each on 16 vCPUs (Intel Xeon).", "r²SCAN+rVV10 single point of a slab in our DFT code, 3 runs (190 atoms): 982 to 1,733 s each on 60 vCPUs (AMD EPYC, Intel Xeon).", "r²SCAN+rVV10 single point of a slab in our DFT code (110 atoms): 581 s on 16 vCPUs (Intel Xeon).", "r²SCAN+rVV10 relaxation of a slab in our DFT code, 3 runs (80 atoms): 39 to 153 s each on 16 vCPUs (AMD EPYC, Intel Xeon).", "r²SCAN+rVV10 single point of a slab in our DFT code, 3 runs (80 atoms): 97 to 366 s each on 16 vCPUs (Intel Xeon)."]}